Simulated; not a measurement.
{"formula": "CsRh2O4", "space_group": "Pmmn", "property": "orbital make-up of the electronic states", "method": {"name": "r²SCAN, with Löwdin's projections of the states", "program": "our DFT code", "known_error": "In our tests on 61 crystals, our DFT code and VASP agreed within 0.05 eV on a centre and 1 point on a share nine times in ten, but another choice of orbitals often changes a share by 10 to 60% of itself, and typically moves a centre by 0.1 eV, or by 0.3 for an early metal's d and 0.7 for a metal's p."}, "notes": ["Our DFT code projects the states on free atoms' orbitals, made orthogonal by Löwdin's method, and our own script averages over energy, so counts and shares are approximate.", "A shell's centre is the mean energy of the middle 80% of its filled states, over all its element's atoms, and its marks are the means around their 10% and 90% points. Its count includes its share of the bonds, so a formally empty shell has one too.", "What a shell has below the lowest energy that is counted, as in the 2s bands of N, O and F, is left out, so its count can be short.", "Energies are from the Fermi level, and states are counted down to −12 eV, or −17 for Cs 5p. A shell may have gaps between its marks, so its centre is a mean and needn't be a level. Weight in a distant band can pull a mark far out, and the centre too.", "Densities of states are of both spins, and are converged to about 5%, except beside narrow peaks and in dips. Those at the Fermi level are averaged over about 0.1 eV, so beside a steep edge they take in its tail.", "The empty d shell of Cs isn't projected on, though those of Ca, Sr and Ba are. So the other atoms' figures take in part of that weight, and can read up to about a fifth higher than they would beside one of those three.", "The rest of the states lies in shells that aren't named, such as most elements' outer s, or in no orbital, as between the atoms. Most metals' empty p shells aren't projected on, so their neighbours' counts and shares take in part of that weight.", "These states are calculated without spin–orbit coupling, which would split Cs 5p."], "structure": {"origin_choice": 2, "cell": {"a": 6.163, "b": 13.705, "c": 5.339}, "sites": [["Cs", "2a", 0.25, 0.25, 0.1311], ["Cs", "2b", 0.25, 0.75, 0.4395], ["Rh", "4c", 0, 0, 0], ["Rh", "4e", 0.25, 0.0019, 0.5008], ["O", "4e", 0.25, 0.0709, 0.8328], ["O", "4e", 0.25, 0.5678, 0.1671], ["O", "8g", 0.0027, 0.5715, 0.666]], "relaxed_in": "r²SCAN", "starting_structure": "a guess, made by putting other elements into another crystal's structure, and relaxing or resizing it with learned potentials"}, "values": {"filled_shells": {"Cs 5p": {"electrons_per_atom": 5.9, "centre_eV": -8.5, "lower_mark_eV": -9.0, "upper_mark_eV": -7.2}, "Rh 4d": {"electrons_per_atom": 7.2, "centre_eV": -2.63, "lower_mark_eV": -6.3, "upper_mark_eV": -0.3}, "O 2p": {"electrons_per_atom": 4.9, "centre_eV": -4.13, "lower_mark_eV": -6.4, "upper_mark_eV": -1.1}}, "states_at_the_fermi_level_per_eV_per_atom": 0.55, "mean_states_per_eV_per_atom_in_ranges_from_the_fermi_level": {"−1.5 to 0 eV": 1.0, "−0.3 to 0 eV": 1.12, "0 to 0.3 eV": 0.32, "0 to 1.5 eV": 0.096}, "shares_at_the_fermi_level_percent": {"Rh 4d": 60, "O 2p": 38, "the rest": 2}, "states_at_the_fermi_level_per_eV_per_atom_of_its_element": {"Rh 4d": 1.15, "O 2p": 0.36}}, "ground_state": {"method": "r²SCAN", "program": "our DFT code", "energy_above_hull_meV_per_atom": 0, "magnetic_order": "none"}, "notes_on_the_results": {"notes": ["Within 1.5 eV of the Fermi level the density of states, per eV and atom and averaged over about 0.1 eV, is highest (1.68) at −0.95 eV. It stays above half of that from −1.13 to −0.53 eV. Within 1.5 eV of the Fermi level it is lowest (0.000) at +1.35 eV.", "The remaining notes are on the crystal's structure and ground state.", "The ground state's Fermi level lies about 0.3 eV below a gap of about 1.9 eV, with 4 holes between them for every 28 atoms."]}, "run_times": {"this_property": ["Our DFT code, r²SCAN single point with density of states (28 atoms, 126 k-points, 660-point k-mesh for the density of states): 1.8 min on 16 vCPUs (Intel Xeon)."]}}